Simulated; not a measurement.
{"series": "Clusters of 6 atoms on bare WC(0001), ending in W", "what_changes": "the metal", "about": "These values are gathered from the members' own records, and the series may have further members that aren't given here. A pair of members is compared in the methods that have both. The methods disagree on it if two put it in opposite orders, each by more than any stated margin, and it's otherwise too close to tell if one is within that margin. Signs are counted likewise. A percentage is null where the mean size is within the margin. Agreement between methods doesn't show that they're right.", "quantities": [{"quantity": "heaped less flat, for the whole cluster (positive if flat is lower), in eV", "methods_and_checks": ["Slab DFT in our DFT code, on the lowest flat and heaped clusters that a search with learned potentials and DFT found. Each semilocal method relaxed those, and any hybrid's or VASP's values are single points. A positive binding is a gain. One that breaks or much stretches a bond of the slab counts as reacted, and is used only where no other was found, or where most clusters react. A cluster is heaped if an atom sits on top of others, or stands over 1.2 Å above one and clearly further from the slab, so an upright one counts. Any other is called flat, and can be tilted, puckered or even three-dimensional. Either may be a saddle. This method missed our own marks against measurements. In r²SCAN+rVV10, dimers' binding on metals had a median error of 47% (0.09 eV; always guessing the measured median gives 34%), too strong in 6 of 14, with the right sign in 10 of 11 changes over 0.1 eV. Lone atoms' binding, nearly all on metals, had a median error of 26% (0.53 eV; always guessing the measured median gives 15%), too strong in 21 of 26, with the right sign in 48 of 62 changes over 0.1 eV. Whether the flat cluster of six is the lower gave the observed wetting in 50 of 59 pairs, and wrongly said 'wets' in 9 and 'does not wet' in 0, while guessing that metals alone are wetted gets 50. No nitride, silica or passivated face was among these. The search can miss a form's lowest cluster, and the slab, its mesh or a sheet's cell can be too small. A search of twice the effort from another seed, on 25 random pairs whose surface mostly stays intact, ended over 0.1 eV lower for 8 of 129 structures and as much higher for 1 (by at most 1.2 eV, or 11% of that one's binding against free atoms). It found 6 forms that the first hadn't, and missed 3. With a denser mesh (and a metal one layer thicker) or a wider sheet, the binding per atom of 12 clusters of four against free atoms moved by at most 0.09 eV (2%). Heaped less flat moved by at most 0.11 eV (10% of its mean size), but for one case whose new search missed the lowest heap, by 2.0 eV."], "members": [{"member": "Ag", "note": "Its own record lists doubts.", "r²SCAN+rVV10": 0.54, "RPBE": 0.27, "PBEsol": 0.61}, {"member": "Au", "note": "Its own record lists doubts.", "r²SCAN+rVV10": 0.68, "RPBE": 0.35, "PBEsol": 0.76}, {"member": "Co", "note": "Its own record lists doubts.", "r²SCAN+rVV10": 1.18, "RPBE": 1.19}, {"member": "Cu", "note": "Its own record lists doubts.", "r²SCAN+rVV10": 0.8, "RPBE": 0.57, "PBEsol": 0.83}, {"member": "Fe", "note": "Its own record lists doubts.", "r²SCAN+rVV10": 1.42, "RPBE": 1.17}, {"member": "Ir", "note": "Its own record lists doubts.", "r²SCAN+rVV10": 2.8, "RPBE": 2.34, "PBEsol": 2.69}, {"member": "Mn", "note": "Its own record lists doubts.", "r²SCAN+rVV10": 1.05, "RPBE": 0.77, "PBEsol": 1.05}, {"member": "Mo", "note": "Its own record lists doubts.", "r²SCAN+rVV10": 0.75, "RPBE": 0.68, "PBEsol": 0.69}, {"member": "Ni", "note": "Its own record lists doubts.", "r²SCAN+rVV10": 1.5, "RPBE": 1.34}, {"member": "Pd", "note": "Its own record lists doubts.", "r²SCAN+rVV10": 2.02, "RPBE": 1.64, "PBEsol": 1.95}, {"member": "Pt", "note": "Its own record lists doubts.", "r²SCAN+rVV10": 1.84, "RPBE": 1.44, "PBEsol": 1.82}, {"member": "Re", "r²SCAN+rVV10": 1.47, "RPBE": 1.28, "PBEsol": 1.48}, {"member": "Rh", "note": "Its own record lists doubts.", "r²SCAN+rVV10": 2.69, "RPBE": 2.34, "PBEsol": 2.62}, {"member": "Ru", "note": "Its own record lists doubts.", "r²SCAN+rVV10": 2.99, "RPBE": 2.85, "PBEsol": 3.16}, {"member": "W", "note": "Its own record lists doubts.", "r²SCAN+rVV10": 1.12, "RPBE": 0.95, "PBEsol": 1.1}], "agreement": {"margin": 0.05, "RPBE against r²SCAN+rVV10": {"on_each_member's_sign": {"agree": 15, "disagree": 0}, "on_each_pair's_order": {"agree": 100, "disagree": 0, "too_close_to_tell": 5}, "mean_difference": -0.245, "mean_absolute_difference_as_percent_of_the_mean_size": 16.1, "mean_absolute_difference_in_changes_between_members_as_percent_of_their_mean_size": 16.6}, "PBEsol against r²SCAN+rVV10": {"on_each_member's_sign": {"agree": 12, "disagree": 0}, "on_each_pair's_order": {"agree": 63, "disagree": 1, "too_close_to_tell": 2}, "mean_difference": 0.000833, "mean_absolute_difference_as_percent_of_the_mean_size": 3.8, "mean_absolute_difference_in_changes_between_members_as_percent_of_their_mean_size": 8.7}}}, {"quantity": "binding per atom, against lone adatoms, in eV", "methods_and_checks": ["Slab DFT in our DFT code, on the lowest flat and heaped clusters that a search with learned potentials and DFT found. Each semilocal method relaxed those, and any hybrid's or VASP's values are single points. A positive binding is a gain. One that breaks or much stretches a bond of the slab counts as reacted, and is used only where no other was found, or where most clusters react. A cluster is heaped if an atom sits on top of others, or stands over 1.2 Å above one and clearly further from the slab, so an upright one counts. Any other is called flat, and can be tilted, puckered or even three-dimensional. Either may be a saddle. This method missed our own marks against measurements. In r²SCAN+rVV10, dimers' binding on metals had a median error of 47% (0.09 eV; always guessing the measured median gives 34%), too strong in 6 of 14, with the right sign in 10 of 11 changes over 0.1 eV. Lone atoms' binding, nearly all on metals, had a median error of 26% (0.53 eV; always guessing the measured median gives 15%), too strong in 21 of 26, with the right sign in 48 of 62 changes over 0.1 eV. Whether the flat cluster of six is the lower gave the observed wetting in 50 of 59 pairs, and wrongly said 'wets' in 9 and 'does not wet' in 0, while guessing that metals alone are wetted gets 50. No nitride, silica or passivated face was among these. The search can miss a form's lowest cluster, and the slab, its mesh or a sheet's cell can be too small. A search of twice the effort from another seed, on 25 random pairs whose surface mostly stays intact, ended over 0.1 eV lower for 8 of 129 structures and as much higher for 1 (by at most 1.2 eV, or 11% of that one's binding against free atoms). It found 6 forms that the first hadn't, and missed 3. With a denser mesh (and a metal one layer thicker) or a wider sheet, the binding per atom of 12 clusters of four against free atoms moved by at most 0.09 eV (2%). Heaped less flat moved by at most 0.11 eV (10% of its mean size), but for one case whose new search missed the lowest heap, by 2.0 eV."], "members": [{"member": "Ag", "note": "Its own record lists doubts.", "r²SCAN+rVV10": 0.06, "RPBE": -0.01, "PBEsol": 0.14}, {"member": "Al", "note": "In PBEsol and RPBE a structure is from another search. Its own record lists doubts.", "r²SCAN+rVV10": 1.06, "RPBE": 1.0, "PBEsol": 1.1}, {"member": "Au", "note": "Its own record lists doubts.", "r²SCAN+rVV10": 0.04, "RPBE": -0.05, "PBEsol": 0.13}, {"member": "Co", "note": "Its own record lists doubts.", "r²SCAN+rVV10": 0.21, "RPBE": 0.21}, {"member": "Cu", "note": "Its own record lists doubts.", "r²SCAN+rVV10": 0.21, "RPBE": 0.17, "PBEsol": 0.27}, {"member": "Fe", "note": "Its own record lists doubts.", "r²SCAN+rVV10": 0.24, "RPBE": 0.26}, {"member": "Ir", "note": "Its own record lists doubts.", "r²SCAN+rVV10": 0.35, "RPBE": 0.19, "PBEsol": 0.36}, {"member": "Mn", "note": "Its own record lists doubts.", "r²SCAN+rVV10": 0.4, "RPBE": 0.4, "PBEsol": 0.47}, {"member": "Mo", "note": "Its own record lists doubts.", "r²SCAN+rVV10": 0.49, "RPBE": 0.45, "PBEsol": 0.58}, {"member": "Ni", "note": "Its own record lists doubts.", "r²SCAN+rVV10": 0.27, "RPBE": 0.19}, {"member": "Pd", "note": "Its own record lists doubts.", "r²SCAN+rVV10": 0.17, "RPBE": 0.05, "PBEsol": 0.19}, {"member": "Pt", "note": "Its own record lists doubts.", "r²SCAN+rVV10": 0.15, "RPBE": 0.0, "PBEsol": 0.19}, {"member": "Re", "r²SCAN+rVV10": 0.6, "RPBE": 0.47, "PBEsol": 0.63}, {"member": "Rh", "note": "Its own record lists doubts.", "r²SCAN+rVV10": 0.31, "RPBE": 0.18, "PBEsol": 0.31}, {"member": "Ru", "note": "Its own record lists doubts.", "r²SCAN+rVV10": 0.47, "RPBE": 0.34, "PBEsol": 0.47}, {"member": "W", "note": "Its own record lists doubts.", "r²SCAN+rVV10": 0.75, "RPBE": 0.68, "PBEsol": 0.8}], "agreement": {"margin": 0.04, "RPBE against r²SCAN+rVV10": {"on_each_member's_sign": {"agree": 13, "disagree": 0, "too_close_to_tell": 3}, "on_each_pair's_order": {"agree": 97, "disagree": 3, "too_close_to_tell": 20}, "mean_difference": -0.0781, "mean_absolute_difference_as_percent_of_the_mean_size": 22.3, "mean_absolute_difference_in_changes_between_members_as_percent_of_their_mean_size": 22.4}, "PBEsol against r²SCAN+rVV10": {"on_each_member's_sign": {"agree": 12, "disagree": 0, "too_close_to_tell": 1}, "on_each_pair's_order": {"agree": 71, "disagree": 0, "too_close_to_tell": 7}, "mean_difference": 0.0446, "mean_absolute_difference_as_percent_of_the_mean_size": 11.5, "mean_absolute_difference_in_changes_between_members_as_percent_of_their_mean_size": 11.5}}}, {"quantity": "energy per atom over the bulk metal, in eV", "methods_and_checks": ["Slab DFT in our DFT code, on the lowest flat and heaped clusters that a search with learned potentials and DFT found. Each semilocal method relaxed those, and any hybrid's or VASP's values are single points. A positive binding is a gain. One that breaks or much stretches a bond of the slab counts as reacted, and is used only where no other was found, or where most clusters react. A cluster is heaped if an atom sits on top of others, or stands over 1.2 Å above one and clearly further from the slab, so an upright one counts. Any other is called flat, and can be tilted, puckered or even three-dimensional. Either may be a saddle. This method missed our own marks against measurements. In r²SCAN+rVV10, dimers' binding on metals had a median error of 47% (0.09 eV; always guessing the measured median gives 34%), too strong in 6 of 14, with the right sign in 10 of 11 changes over 0.1 eV. Lone atoms' binding, nearly all on metals, had a median error of 26% (0.53 eV; always guessing the measured median gives 15%), too strong in 21 of 26, with the right sign in 48 of 62 changes over 0.1 eV. Whether the flat cluster of six is the lower gave the observed wetting in 50 of 59 pairs, and wrongly said 'wets' in 9 and 'does not wet' in 0, while guessing that metals alone are wetted gets 50. No nitride, silica or passivated face was among these. The search can miss a form's lowest cluster, and the slab, its mesh or a sheet's cell can be too small. A search of twice the effort from another seed, on 25 random pairs whose surface mostly stays intact, ended over 0.1 eV lower for 8 of 129 structures and as much higher for 1 (by at most 1.2 eV, or 11% of that one's binding against free atoms). It found 6 forms that the first hadn't, and missed 3. With a denser mesh (and a metal one layer thicker) or a wider sheet, the binding per atom of 12 clusters of four against free atoms moved by at most 0.09 eV (2%). Heaped less flat moved by at most 0.11 eV (10% of its mean size), but for one case whose new search missed the lowest heap, by 2.0 eV."], "members": [{"member": "Ag", "note": "Its own record lists doubts.", "r²SCAN+rVV10": 0.0, "RPBE": -0.15, "PBEsol": -0.08}, {"member": "Al", "note": "In PBEsol and RPBE a structure is from another search. Its own record lists doubts.", "r²SCAN+rVV10": -0.78, "RPBE": -0.63, "PBEsol": -0.73}, {"member": "Au", "note": "Its own record lists doubts.", "r²SCAN+rVV10": -0.38, "RPBE": -0.52, "PBEsol": -0.44}, {"member": "Co", "note": "Its own record lists doubts.", "r²SCAN+rVV10": 0.25, "RPBE": 0.17}, {"member": "Cu", "note": "Its own record lists doubts.", "r²SCAN+rVV10": 0.1, "RPBE": -0.04, "PBEsol": 0.06}, {"member": "Fe", "note": "Its own record lists doubts.", "r²SCAN+rVV10": 0.33, "RPBE": 0.3}, {"member": "Ir", "note": "Its own record lists doubts.", "r²SCAN+rVV10": -0.11, "RPBE": -0.25, "PBEsol": -0.09}, {"member": "Mo", "note": "Its own record lists doubts.", "r²SCAN+rVV10": 0.92, "RPBE": 0.83, "PBEsol": 0.93}, {"member": "Ni", "note": "Its own record lists doubts.", "r²SCAN+rVV10": 0.02, "RPBE": -0.17}, {"member": "Pd", "note": "Its own record lists doubts.", "r²SCAN+rVV10": -0.6, "RPBE": -0.75, "PBEsol": -0.65}, {"member": "Pt", "note": "Its own record lists doubts.", "r²SCAN+rVV10": -0.74, "RPBE": -0.86, "PBEsol": -0.74}, {"member": "Re", "r²SCAN+rVV10": 1.09, "RPBE": 0.96, "PBEsol": 1.09}, {"member": "Rh", "note": "Its own record lists doubts.", "r²SCAN+rVV10": -0.39, "RPBE": -0.53, "PBEsol": -0.37}, {"member": "Ru", "note": "Its own record lists doubts.", "r²SCAN+rVV10": 0.23, "RPBE": 0.1, "PBEsol": 0.27}, {"member": "W", "note": "Its own record lists doubts.", "r²SCAN+rVV10": 1.47, "RPBE": 1.32, "PBEsol": 1.41}], "agreement": {"margin": 0.04, "RPBE against r²SCAN+rVV10": {"on_each_member's_sign": {"agree": 12, "disagree": 0, "too_close_to_tell": 3}, "on_each_pair's_order": {"agree": 100, "disagree": 1, "too_close_to_tell": 4}, "mean_difference": -0.109, "mean_absolute_difference_as_percent_of_the_mean_size": 26.0, "mean_absolute_difference_in_changes_between_members_as_percent_of_their_mean_size": 9.5}, "PBEsol against r²SCAN+rVV10": {"on_each_member's_sign": {"agree": 11, "disagree": 0, "too_close_to_tell": 1}, "on_each_pair's_order": {"agree": 63, "disagree": 0, "too_close_to_tell": 3}, "mean_difference": -0.0125, "mean_absolute_difference_as_percent_of_the_mean_size": 6.3, "mean_absolute_difference_in_changes_between_members_as_percent_of_their_mean_size": 6.0}}}]}